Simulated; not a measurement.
{"formula": "Y7Fe2Se2", "space_group": "Imm2", "property": "orbital make-up of the electronic states", "method": {"name": "r²SCAN, with Löwdin's projections of the states", "program": "our DFT code", "known_error": "In our tests on 61 crystals, our DFT code and VASP agreed within 0.05 eV on a centre and 1 point on a share nine times in ten, but another choice of orbitals often changes a share by 10 to 60% of itself, and typically moves a centre by 0.1 eV, or by 0.3 for an early metal's d and 0.7 for a metal's p."}, "notes": ["Our DFT code projects the states on free atoms' orbitals, made orthogonal by Löwdin's method, and our own script averages over energy, so counts and shares are approximate.", "A shell's centre is the mean energy of the middle 80% of its filled states, over all its element's atoms, and its marks are the means around their 10% and 90% points. Its count includes its share of the bonds, so a formally empty shell has one too.", "Energies are from the Fermi level, and states are counted down to −12 eV, or −17 for Y 4d and Se 4p. A shell may have gaps between its marks, so its centre is a mean and needn't be a level. Weight in a distant band can pull a mark far out, and the centre too.", "Densities of states are of both spins, and are converged to about 5%, except beside narrow peaks and in dips. Those at the Fermi level are averaged over about 0.1 eV, so beside a steep edge they take in its tail.", "The rest of the states lies in shells that aren't named, such as most elements' outer s, or in no orbital, as between the atoms. Most metals' empty p shells aren't projected on, so their neighbours' counts and shares take in part of that weight.", "The d shell of Y is wide enough to take in part of the neighbours' states, so its weight in the filled states and at the Fermi level can be too high.", "These states are calculated without spin–orbit coupling, which would split Se 4p.", "The remaining notes are on the crystal's structure and ground state.", "r²SCAN can give a metal moments that are too large, or that the real one lacks, and can choose the wrong order."], "structure": {"cell": {"a": 3.934, "b": 15.248, "c": 9.273}, "sites": [["Y", "2a", 0, 0, 0], ["Y", "4d", 0, 0.1235, 0.4031], ["Y", "4d", 0, 0.3139, 0.6174], ["Y", "4d", 0, 0.3625, 0.2472], ["Fe", "4d", 0, 0.2377, 0.9179], ["Se", "2a", 0, 0, 0.6537], ["Se", "2b", 0, 0.5, 0.748]], "relaxed_in": "r²SCAN", "starting_structure": "a guess, made by putting other elements into a known structure and scaling its cell"}, "values": {"filled_shells": {"Y 4d": {"electrons_per_atom": 2.1, "centre_eV": -1.52, "lower_mark_eV": -4.7, "upper_mark_eV": -0.3}, "Fe 3d": {"electrons_per_atom": 6.8, "centre_eV": -2.12, "lower_mark_eV": -3.0, "upper_mark_eV": -0.5}, "Se 4p": {"electrons_per_atom": 4.7, "centre_eV": -4.52, "lower_mark_eV": -5.4, "upper_mark_eV": -2.9}}, "states_at_the_fermi_level_per_eV_per_atom": 0.42, "mean_states_per_eV_per_atom_in_ranges_from_the_fermi_level": {"−1.5 to 0 eV": 1.01, "−0.3 to 0 eV": 0.79, "0 to 0.3 eV": 0.57, "0 to 1.5 eV": 0.88}, "shares_at_the_fermi_level_percent": {"Y 4d": 69, "Fe 3d": 12, "Se 4p": 2, "the rest": 16}, "states_at_the_fermi_level_per_eV_per_atom_of_its_element": {"Y 4d": 0.46, "Fe 3d": 0.29, "Se 4p": 0.046}}, "ground_state": {"method": "r²SCAN", "program": "our DFT code", "energy_above_hull_meV_per_atom": 75, "magnetic_order": "antiferromagnetic"}, "notes_on_the_results": {"notes": ["Within 1.5 eV of the Fermi level the density of states, per eV and atom and averaged over about 0.1 eV, is highest (1.49) at −0.50 eV. It stays above half of that from −1.38 to −0.12 eV. Within 1.5 eV of the Fermi level it is lowest (0.42) at +0.05 eV."]}, "run_times": {"this_property": ["Our DFT code, r²SCAN single point with density of states (22 atoms, 108 k-points, 595-point k-mesh for the density of states, spin-polarised): 4.4 min on 16 vCPUs (AMD EPYC)."]}}